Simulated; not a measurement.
{"reaction": "HCl + cyclo[OSiH2OSiH2OSiH2] → HOSiH2OSiH2OSiH2Cl", "site": "cyclo[OSiH2OSiH2OSiH2] stands for a siloxane ring of three Si. The surface is silica.", "what": "Exchange, which opens the ring. It breaks H–Cl and Si–O, and makes H–O and Si–Cl.", "about": "In area-selective deposition, unwanted growth often starts at a few sites or flaws of the surface that should stay bare. This is one first reaction at such a site, of a precursor, a fragment of one, an inhibitor, a co-reactant or a by-product. The second reactant is a small molecule that stands for one site of a surface, and its other groups only cap the bonds that would go on into the solid. It's free in the gas, so it lacks the solid's stiffness, crowding and neighbouring sites, and a cap that bends round and binds can set a value or a trend. Each molecule is taken as a monomer, though some dimerise, as many of Al's do. The entropies and rates are those of two free molecules, so they don't give a chance of sticking to a surface. The reaction was listed by rule, so the same pair may react faster in another way, and its molecules may never have been made. A complex may be held by a cap, and needn't be the lowest. Formulas show which atoms were joined at the start, and no multiple bonds.", "method": {"program": "PySCF 2.15.1, in Gaussian basis sets with density fitting. Elements beyond Kr have scalar-relativistic core potentials, and lighter ones no relativity.", "search": "The learned potential OrbMol-v2 searched each molecule's shapes, conformers and spins. It sought the path from random guesses with the bonds half made, and by drawing the free molecules together, and followed each saddle down on both sides. Isomers of one complex are taken to interconvert freely.", "structures": "The lowest few forms of each molecule and the lowest path's saddles were relaxed in ωB97X-D3(BJ), in def2-TZVP with def2-SVP on C and H. So were that path's intermediates, and the reactants' complex and the deepest one where the potential binds them by over 34 kJ/mol, in one whole spin. That functional also gave the harmonic vibrations (by finite differences), the dipoles, the Mayer bond orders and the Hirshfeld charges, whose free atoms are spherical, spin-restricted Hartree–Fock ones.", "energies": "Single points on those structures in def2-TZVPD, with no counterpoise correction. ωB97M-V is the main method, and each molecule has the spin that is lowest in it. Open shells are unrestricted, and so is a singlet saddle, pair's complex or molecule with a partly filled d shell, where ωB97X-D3(BJ) finds that lower. Those states were tested for stability only in that functional, from which the others start. The d⁰ molecules of Cr, Ru and Os were tested too, unless a doubt says otherwise, but are taken as open shells only where all four functionals prefer that by 8 kJ/mol or more, since exact exchange favours it. Other singlet molecules are restricted and untested. r²SCAN has no exact exchange, and usually puts barriers too low. Spin–orbit coupling is left out, but for the levels of free O, OH and halogen atoms, which are from separate first-order PBE0 runs in our DFT code.", "CCSD(T)": "On restricted Hartree–Fock orbitals with a frozen core, in def2-TZVPP, plus MP2's change on going to def2-QZVPP. It isn't extrapolated to a complete basis. Transition metals' outer s and p shells, and the d shells of Ga to Br and In to I, are correlated in these valence bases with no counterpoise correction, which overbinds their saddles and complexes (by up to 26 kJ/mol, or 39%, in a few tests in MP2).", "thermal_terms": "Ideal gases at 1 bar, of rigid rotors with unscaled harmonic vibrations, each in one conformer. The entropy of modes under about 100 cm⁻¹ is damped by Grimme's formula. All the methods share these terms.", "rates": "Transition-state theory from the free reactants over each saddle, with Eckart's tunnelling. That is in series with their meeting, as hard spheres 5 Å across, and with the products' parting, by detailed balance with such a meeting (or for a single product, with its falling apart at kT/h). They're forward rates, in the limit of high pressure, with any complex in a steady state. An error of 10 kJ/mol changes one eightfold at 300 °C. The shared entropies' error can be tenfold too, and isn't in the spread."}, "known_errors": ["Against measurements on small molecules, ωB97M-V missed three of our five marks. Its reaction enthalpies are off by 7 kJ/mol on average (8%) in 27 cases with no transition metal, which passed, and by 20 (24%) in 14 with one, which missed. Its 16 rates of abstraction are off threefold on average, which passed. Its 12 other rates are off twentyfold, and their changes between like cases by 106%, which missed. The worst are its only two of transition metals: Ti(NMe2)4 with NH3 is ten million times too slow, for no known reason, and Fe(CO)4 with H2, which changes spin, 20,000 times too fast. Its 20 activation energies are off by 7 kJ/mol (42%), which missed. In that order CCSD(T), which lacks that Ti case, is off by 6%, 16%, elevenfold, eightfold and 21%. Four more cases have no calculated rate. Nearly all the rates are of silanes and germanes, and none is of Mo, W, Ru, Rh or Ir, nor of an exchange between centres, a silylation, an addition to an oxo or a transfer of O.", "In 47 random cases with a rate, most of them small, a separate search from other random starts gave one over ten times higher in 1 (2%), by 300,000 times, and over ten times lower in 2.", "DFT refines only the potential's lowest saddle for a stage, unless that fails. ", "No site's model was checked against a measurement on a surface. So a small difference between two sites may be chance."], "molecules": {"HCl": {"spin": "singlet", "reacting_bonds": ["H–Cl 1.28 Å, order 0.99"], "dipole_D": 1.26, "symmetry_number": 1}, "cyclo[OSiH2OSiH2OSiH2]": {"spin": "singlet", "reacting_bonds": ["Si–O 1.64 Å, order 1.11"], "charges_e": ["Si +0.51"], "dipole_D": 0.0, "symmetry_number": 6}, "HOSiH2OSiH2OSiH2Cl": {"spin": "singlet", "reacting_bonds": ["H–O 0.96 Å, order 0.93", "Si–Cl 2.07 Å, order 1.07"], "charges_e": ["Si +0.44"], "dipole_D": 1.34, "symmetry_number": 1}}, "the_parted_bond_in_the_product": "H–Cl 2.55 Å, order 0.04", "reaction_enthalpy_at_298_K_kJ_mol": {"ωB97M-V": -7.0, "PW6B95-D3(BJ)": -6.5, "PBE0-D3(BJ)": -14.2, "r²SCAN-D4": -10.2, "CCSD(T)": -2.3, "range": "11.9 kJ/mol, 148% of their mean size", "signs": "agree"}, "of_which_zero_point_kJ_mol": 10.9, "reaction_entropy_at_298_K_J_mol_K": -101.1, "ωB97M-V_reaction_free_energy_at_1_bar_kJ_mol": {"100 °C": 31.4, "200 °C": 42.3, "300 °C": 53.3, "400 °C": 64.2}, "paths": [{"whole_spin": "singlet", "tries": 192, "path": "The lowest found. A lower one may exist.", "stages": [{"saddle_between": "the reactants' complex and the product, by descents in DFT", "imaginary_mode_cm-1": "137i", "enthalpy_over_the_free_reactants_at_298_K_kJ_mol": {"ωB97M-V": 79.8, "PW6B95-D3(BJ)": 78.1, "PBE0-D3(BJ)": 69.8, "r²SCAN-D4": 73.6, "CCSD(T)": 89.5, "range": "19.7 kJ/mol, 25% of their mean size", "signs": "agree"}, "of_which_zero_point_kJ_mol": 8.9, "entropy_at_298_K_J_mol_K": -133.8, "parting": ["H–Cl 1.83 Å, order 0.30", "Si–O 1.80 Å, order 0.72"], "forming": ["H–O 1.03 Å, order 0.70", "Si–Cl 2.49 Å, order 0.58"], "charge_on_the_first_reactants_atoms_e": -0.16, "structure_Å": "Cl 0.00 0.00 0.00; H -1.76 0.26 -0.44; O -1.48 1.61 -3.52; Si -2.76 1.14 -4.40; H -2.47 -0.05 -5.23; H -3.26 2.27 -5.21; O -3.93 0.71 -3.29; Si -3.84 0.87 -1.69; H -4.56 -0.20 -0.97; H -4.21 2.22 -1.24; O -2.19 0.65 -1.29; Si -0.66 0.97 -2.19; H -0.07 -0.25 -2.76; H 0.10 2.14 -1.77"}]}], "rates": {"°C": [100, 200, 300, 400], "log10_rate_constant_cm3_per_molecule_and_s": {"ωB97M-V": [-24.6, -22.0, -20.3, -19.1], "PW6B95-D3(BJ)": [-24.3, -21.8, -20.2, -19.0], "PBE0-D3(BJ)": [-23.2, -20.9, -19.4, -18.3], "r²SCAN-D4": [-23.7, -21.3, -19.7, -18.6], "CCSD(T)": [-25.9, -23.1, -21.2, -19.9], "range": [2.7, 2.2, 1.8, 1.6]}, "ωB97M-V_log10_chance_per_collision": [-15.2, -12.7, -11.0, -9.8], "ωB97M-V_limited_at_300_°C_by": "a saddle", "ωB97M-V_tunnelling_factor_at_the_highest_saddle": [1.0, 1.0, 1.0, 1.0]}, "doubts": ["Some of these results are doubtful; see the notes after them."], "notes_on_the_results": {"doubts": ["On the potential the singlet saddle's descent towards the products stops in a strained form, about 91 kJ/mol over them. The way between the two wasn't sought, so the barrier may be higher."]}, "run_times": ["search over shapes, conformers and spins, with the learned potential OrbMol-v2, 3 runs (2 to 14 atoms): 10 to 107 s each on 4 vCPUs (AMD EPYC, Intel Xeon).", "ωB97X-D3(BJ) relaxations and vibrations, and single points in four functionals, in PySCF (2 atoms): 8 s on 4 vCPUs (AMD EPYC).", "ωB97X-D3(BJ) relaxations and vibrations, and single points in four functionals, in PySCF, 2 runs (12 to 14 atoms): 376 to 1,151 s each on 8 vCPUs (AMD EPYC).", "search for a reaction's path, with the learned potential OrbMol-v2, 2 runs (14 atoms): 384 to 397 s each on 16 vCPUs (AMD EPYC, Intel Xeon).", "ωB97X-D3(BJ) saddle search and vibrations, and single points in four functionals, in PySCF (14 atoms): 1,654 s on 8 vCPUs (AMD EPYC).", "CCSD(T) in a triple-zeta basis, and MP2 in that and a quadruple-zeta one, in PySCF, 3 runs (12 to 14 atoms): 672 to 1,968 s each on 16 vCPUs (AMD EPYC).", "CCSD(T) in a triple-zeta basis, and MP2 in that and a quadruple-zeta one, in PySCF (2 atoms): 4 s on 4 vCPUs (AMD EPYC)."]}